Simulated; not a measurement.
{"formula": "HfNi3Ga2", "space_group": "P6_3/mmc", "property": "plasma frequency and Fermi velocity", "method": {"name": "r²SCAN", "program": "The DFT code and BoltzTraP2 26.3.1", "known_error": "In our tests on 28 metals, its plasma frequencies missed the measured ones by 13% in the median and were mostly too high, most of all in the magnets Fe and FeSn, at 1.7 and 2.6 times the measured."}, "notes": ["BoltzTraP2 interpolated the bands from 280 irreducible k-points. The sums over the Fermi surface are at 300 K, without spin–orbit coupling. The plasma frequency is Drude's, unscreened. All electrons are taken to have one mean free path λ, which isn't calculated. Correlations that make electrons heavier are left out."], "values": {"plasma_frequency_eV": 4.06, "rms_fermi_velocity_1e5_m_per_s": 3.66, "resistivity_times_mean_free_path_1e-16_ohm_m2": 11.9, "lowest_plasma_frequency_eV": 3.11, "highest_plasma_frequency_eV": 4.46, "resistivity_times_mean_free_path_along_best_axis_1e-16_ohm_m2": 10.6, "resistivity_times_mean_free_path_along_worst_axis_1e-16_ohm_m2": 16.2}, "structure": {"cell": {"a": 4.036, "c": 11.372}, "sites": [["Hf", "2b", 0, 0, 0.25], ["Ni", "2a", 0, 0, 0], ["Ni", "4f", "1/3", "2/3", 0.1345], ["Ga", "4f", "1/3", "2/3", 0.5827]], "relaxed_in": "r²SCAN", "starting_structure": "a guess, made by putting other elements into another crystal's structure, and relaxing or resizing it with learned potentials"}, "ground_state": {"method": "r²SCAN", "program": "dft", "energy_above_hull_meV_per_atom": 9, "magnetic_order": "none"}, "notes_on_the_results": {"notes": ["The plasma frequency is 4.46 eV in the ab plane and 3.11 along c, with a root mean square of 4.06. On their own k-mesh, these sums have 0.63 states per eV and atom at the Fermi level.", "The resistivity times λ is 10.6 × 10⁻¹⁶ Ω m² in the ab plane and 16.2 along c, with a harmonic mean of 11.9."]}, "run_times": {"this_property": ["r²SCAN single point with band energies (12 atoms, 400 k-points, bands at 57 k-points): 21 s on 4 vCPUs (AMD EPYC).", "r²SCAN single point with band energies, 4 runs (12 atoms, 400 k-points): from 9 s (bands at 120 k-points) to 22 s (bands at 320 k-points) on 16 vCPUs (AMD EPYC), summing to 68 s.", "BoltzTraP2, band interpolation and Boltzmann transport, 3 runs (12 atoms, 9 bands): from 6 s (57 irreducible k-points) to 10 s (280 irreducible k-points) on 4 vCPUs (AMD EPYC), summing to 24 s.", "Together these used 21 vCPU-minutes."]}}